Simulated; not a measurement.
{"formula": "PtIn5", "space_group": "I4/mcm", "property": "orbital make-up of the electronic states", "method": {"name": "r²SCAN, with Löwdin's projections of the states", "program": "our DFT code", "known_error": "In our tests on 61 crystals, our DFT code and VASP agreed within 0.05 eV on a centre and 1 point on a share nine times in ten, but another choice of orbitals often changes a share by 10 to 60% of itself, and typically moves a centre by 0.1 eV, or by 0.3 for an early metal's d and 0.7 for a metal's p."}, "notes": ["Our DFT code projects the states on free atoms' orbitals, made orthogonal by Löwdin's method, and our own script averages over energy, so counts and shares are approximate.", "A shell's centre is the mean energy of the middle 80% of its filled states, over all its element's atoms, and its marks are the means around their 10% and 90% points. Its count includes its share of the bonds, so a formally empty shell has one too.", "Energies are from the Fermi level, and states are counted down to −12 eV, or −17 for In 5s and In 5p. A shell may have gaps between its marks, so its centre is a mean and needn't be a level. Weight in a distant band can pull a mark far out, and the centre too.", "Densities of states are of both spins, and are converged to about 5%, except beside narrow peaks and in dips. Those at the Fermi level are averaged over about 0.1 eV, so beside a steep edge they take in its tail.", "The rest of the states lies in shells that aren't named, such as most elements' outer s, or in no orbital, as between the atoms. Most metals' empty p shells aren't projected on, so their neighbours' counts and shares take in part of that weight.", "These states are calculated without spin–orbit coupling, which would split In 5p and Pt 5d."], "values": {"filled_shells": {"Pt 5d": {"electrons_per_atom": 9.0, "centre_eV": -3.81, "lower_mark_eV": -5.2, "upper_mark_eV": -2.2}, "In 5s": {"electrons_per_atom": 1.1, "centre_eV": -5.45, "lower_mark_eV": -9.1, "upper_mark_eV": -1.2}, "In 5p": {"electrons_per_atom": 1.9, "centre_eV": -3.83, "lower_mark_eV": -8.2, "upper_mark_eV": -0.8}}, "states_at_the_fermi_level_per_eV_per_atom": 0.18, "mean_states_per_eV_per_atom_in_ranges_from_the_fermi_level": {"−1.5 to 0 eV": 0.39, "−0.3 to 0 eV": 0.22, "0 to 0.3 eV": 0.2, "0 to 1.5 eV": 0.37}, "shares_at_the_fermi_level_percent": {"In 5p": 58, "In 5s": 27, "Pt 5d": 11, "the rest": 5}, "states_at_the_fermi_level_per_eV_per_atom_of_its_element": {"Pt 5d": 0.12, "In 5s": 0.058, "In 5p": 0.12}}, "structure": {"cell": {"a": 7.107, "c": 10.995}, "sites": [["Pt", "4a", 0, 0, 0.25], ["In", "4c", 0, 0, 0], ["In", "16l", 0.1502, 0.6502, 0.1426]], "relaxed_in": "r²SCAN", "starting_structure": "a guess, made by putting other elements into a known structure and scaling its cell"}, "ground_state": {"method": "r²SCAN", "program": "our DFT code", "energy_above_hull_meV_per_atom": 39, "magnetic_order": "none"}, "notes_on_the_results": {"notes": ["Within 1.5 eV of the Fermi level the density of states, per eV and atom and averaged over about 0.1 eV, is highest (0.53) at +0.95 eV. Within 1.5 eV of the Fermi level it is lowest (0.17) at +0.05 eV."]}, "run_times": {"this_property": ["Our DFT code, r²SCAN single point with density of states (12 atoms, 7×7×7 k-mesh, 12×12×12 k-mesh for the density of states): 42 s on 16 vCPUs (Intel Xeon)."]}}